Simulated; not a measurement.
{"series": "Competing phases: a (hkl) superlattice of rock-salt MgO and ZnO, with 2 and 2 planes of cations in turn, stress-free", "what_changes": "the layers' plane", "about": "These values are gathered from the members' own records, and the series may have further members that aren't given here. A pair of members is compared in the methods that have both. The methods disagree on it if two put it in opposite orders, each by more than any stated margin, and it's otherwise too close to tell if one is within that margin. Signs are counted likewise. A percentage is null where the mean size is within the margin. Agreement between methods doesn't show that they're right.", "quantities": [{"quantity": "its energy over the compounds into which it could split, in meV per formula unit", "methods_and_checks": ["DFT in VASP at 0 K, in small ordered cells, from structures that the learned potential PET-MAD proposed. Each functional has its own relaxations, but for HSE06, which is on the r²SCAN+rVV10 structures. For such cells it has no check against measurements."], "members": [{"member": "(001)", "r²SCAN+rVV10": 75.1, "PBEsol": 107.1, "LDA": 103.0, "HSE06": 132.8}, {"member": "(110)", "r²SCAN+rVV10": 72.1, "PBEsol": 103.1, "LDA": 98.9, "HSE06": 128.3}, {"member": "(111)", "r²SCAN+rVV10": 75.1, "PBEsol": 109.6, "LDA": 105.5, "HSE06": 133.1}], "agreement": {"margin": 1.5, "all methods": {"on_each_member's_sign": {"agree": 3, "disagree": 0}, "on_each_pair's_order": {"agree": 2, "disagree": 0, "too_close_to_tell": 1}}, "PBEsol against r²SCAN+rVV10": {"on_each_member's_sign": {"agree": 3, "disagree": 0}, "on_each_pair's_order": {"agree": 2, "disagree": 0, "too_close_to_tell": 1}, "mean_difference": 32.5, "mean_absolute_difference_as_percent_of_the_mean_size": 43.9, "mean_absolute_difference_in_changes_between_members_as_percent_of_their_mean_size": 116.7}, "LDA against r²SCAN+rVV10": {"on_each_member's_sign": {"agree": 3, "disagree": 0}, "on_each_pair's_order": {"agree": 2, "disagree": 0, "too_close_to_tell": 1}, "mean_difference": 28.4, "mean_absolute_difference_as_percent_of_the_mean_size": 38.3, "mean_absolute_difference_in_changes_between_members_as_percent_of_their_mean_size": 120.0}, "HSE06 against r²SCAN+rVV10": {"on_each_member's_sign": {"agree": 3, "disagree": 0}, "on_each_pair's_order": {"agree": 2, "disagree": 0, "too_close_to_tell": 1}, "mean_difference": 57.3, "mean_absolute_difference_as_percent_of_the_mean_size": 77.3, "mean_absolute_difference_in_changes_between_members_as_percent_of_their_mean_size": 60.0}}}]}